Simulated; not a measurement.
{"property": "how strain changes a point defect's energies", "host": "α-Al2O3", "formula": "Al2O3", "defect": "C on a site of Al paired with C on a site of O", "symbol": "C_Al–C_O", "method": "Plane-wave PAW DFT, in a supercell of 190 sites with one k-point away from Γ, Gaussian smearing of 0.01 eV and no symmetry, at 0 K and without vibrations, dispersion or spin–orbit coupling. Each charge starts from its own lowest site, structure and spin, which a search of many sites, rebonded shapes and random moves had found in r²SCAN and HSE06, without strain and with an older build. HSE06 relaxed the atoms to 0.005 eV/Å without strain, and to 0.01 at each strain of the series. DD-r²SCAN and r²SCAN each moved the atoms again, without strain. Each method has its own lattice and elastic constants, and its cutoff's middle is 510 eV in HSE06, 570 eV in DD-r²SCAN and 570 eV in r²SCAN. DD-r²SCAN is a dielectric-dependent global hybrid on r²SCAN, whose 32.2% of exact exchange is the inverse of r²SCAN's optical permittivity. G₀W₀ gives only the slope of the host's gap, on r²SCAN's orbitals and lattice and among 4×4×4 k-points. Each relaxed cell was searched for lower electronic states, with an open shell's net spin held. A strained one starts from the unstrained structure and magnetic order, so another form may come lower under strain. Dipoles come from the stress less the perfect supercell's, averaged over the defect's own symmetry. Charged formation energies have Kumagai and Oba's correction, with r²SCAN's static permittivity and its slope in the strain. Their dipoles take the band edge's own slope, in place of the program's estimated offset.", "known_error": "Against measurements, and as a share of their mean size, HSE06 missed the volumes of 12 dopants in Si, Ge, GaAs and diamond by 20% on average, the pressure shifts of 16 levels in Si, Ge, GaAs and InP by 19%, and the traceless dipoles of 6 defects in Si and diamond by 26%, with every clear sign right. Most of those levels' shifts are largely the band's own. No other host was checked, and so no oxide or nitride.", "definitions": "Strain and stress are positive in tension. The conventional cell's a lies along x and its b in the plane of x and y, and tensors are listed as xx, yy, zz, yz, xz and xy. The elastic dipole is minus the formation energy's slope in the strain, with the atoms' chemical potentials fixed. The relaxation volume is that energy's slope in the pressure, where 1 Å³ is 6.24 meV/GPa. It's the crystal's change of volume at a fixed number of sites. An atom's listed neighbours are only its nearest, and may leave out bonds that are over about a tenth longer. A charged defect's values depend on where its electrons go, and have the Fermi level tied to the valence band's top unless they name the conduction band. Where a strain splits either edge, dipoles and slopes take its mean, while the series takes the highest valence state and the lowest conduction one. Under biaxial strain the crystal is a film on the named plane with a free face, and under uniaxial stress a bar along the named direction with free sides, both by linear elasticity. Planes or directions that are alike in HSE06 are listed apart where another method tells them apart. They may be alike only by chance. Otherwise that method's state has less symmetry, or a slight distortion was averaged away in HSE06, and then which of them is singled out is arbitrary. Slopes are for the printed orientation under each equivalent plane or direction. The series takes at each sign the one that lowers the energy most, as if the defect could turn. Each charge is oriented and turned by itself, so the difference of two charges' printed slopes needn't be a level's. The values hold only for the printed form and its copies under the host's symmetry. Any form on an unlike site or along an unlike bond wasn't strained, though it can lie close in energy and have slopes of the other sign.", "notes": ["By the search it can also take the charge +3, +4, +5 and +7, at which it wasn't strained.", "All the methods share a supercell and k-point that needn't have the host's symmetry. Where an unpaired electron has nearly equal orbitals to choose from, that can pick one or turn the dipole."], "host_crystal": {"space_group": "R-3c", "a_b_c_Å": {"HSE06": [4.753, 4.753, 12.98], "DD-r²SCAN": [4.719, 4.719, 12.89], "r²SCAN": [4.759, 4.759, 12.996]}, "volume_per_atom_Å3": {"HSE06": 8.46, "DD-r²SCAN": 8.29, "r²SCAN": 8.5}, "bulk_modulus_GPa": {"HSE06": 258, "DD-r²SCAN": 277, "r²SCAN": 255}, "elastic_constants_in_HSE06_GPa": {"C11": 500, "C12": 166, "C13": 121, "C14": 21, "C24": -21, "C33": 503, "C44": 150, "C56": 21, "C66": 167}, "band_gap_eV": {"HSE06": 8.17, "DD-r²SCAN": 10.51, "r²SCAN": 7.15}, "gap_under_pressure_meV_per_GPa": {"HSE06": 51.3, "DD-r²SCAN": 50.2, "r²SCAN": 49.6, "G₀W₀": 56.8}, "dipole_to_add_per_unit_charge_for_the_conduction_band_in_HSE06_eV": [17.6, 17.6, 5.3, 0.0, 0.0, 0.0]}, "states": [{"charge": 0, "net_spin_μB": 1, "structure_in_HSE06": {"point_group_within_0.04_Å": "1", "in_words": "One C has 1 C at 1.34 Å, and lies 0.37 Å from a site of O, which in the perfect crystal has 4 neighbours at a mean 1.91 Å. One C lies between the sites, with 1 C at 1.34 Å and 2 O at 1.35 to 1.36 Å. A site of Al, which in the perfect crystal has 6 neighbours at a mean 1.91 Å, is empty, with 1 C at 1.53 Å, 2 O at 1.63 to 1.67 Å and 3 O at 2.12 to 2.17 Å from its middle. The host's other largest moves are O by 0.31 Å. The largest moments, in μB, are 0.56 on C.", "nearest_atoms_Å": ["C -0.88 -0.03 0.27", "C 0.47 0.02 0.29", "O 1.13 1.20 0.31", "O 1.21 -1.13 0.35", "O 1.96 0.01 -2.00", "O -0.35 1.37 -2.02", "O -0.36 -1.34 -2.06"]}, "Bader_charges_and_volumes_in_HSE06": "C -0.88 e and 11.7 Å³; C +1.13 e and 4.9 Å³; the perfect host's Al +2.59 e and 3.1 Å³; the perfect host's O -1.72 e and 12.0 Å³", "elastic_dipole_eV": {"HSE06": [2.2, -1.8, 13.4, 1.1, -1.5, -0.9], "DD-r²SCAN": [2.4, -1.7, 14.1, 1.3, -1.5, -0.8], "r²SCAN": [2.1, -1.9, 13.2, 1.2, -1.3, -0.8]}, "relaxation_volume_Å3": {"HSE06": 3.1, "DD-r²SCAN": 3.0, "r²SCAN": 3.0}, "slopes_of_the_formation_energy": {"meV_per_%_of_biaxial_strain": {"(0 0 1)": {"HSE06": 60, "DD-r²SCAN": 61, "r²SCAN": 60}}, "meV_per_%_of_strain_under_uniaxial_stress": {"[1 0 0]": {"HSE06": -3, "DD-r²SCAN": -2, "r²SCAN": -2}, "[0 1 0]": {"HSE06": 26, "DD-r²SCAN": 27, "r²SCAN": 26}, "[1 1 0]": {"HSE06": 40, "DD-r²SCAN": 40, "r²SCAN": 40}}}}, {"charge": -1, "net_spin_μB": 0, "structure_in_HSE06": {"point_group_within_0.1_Å": "1", "in_words": "One C lies between the sites, with 1 C at 1.32 Å and 2 O at 1.41 to 1.43 Å. One C has 1 C at 1.32 Å and 1 Al at 1.94 Å, and lies 0.29 Å from a site of O, which in the perfect crystal has 4 neighbours at a mean 1.91 Å. A site of Al, which in the perfect crystal has 6 neighbours at a mean 1.91 Å, is empty, with 1 C at 1.64 Å, 2 O at 1.66 Å and 3 O at 2.12 to 2.16 Å from its middle.", "nearest_atoms_Å": ["C 0.42 0.02 0.29", "C -0.90 -0.04 0.31", "O 1.16 1.22 0.32", "O 1.27 -1.13 0.30", "Al -1.90 1.43 1.07", "O 2.02 0.02 -2.04", "O -0.28 1.38 -2.08", "O -0.30 -1.34 -2.08"]}, "Bader_charges_and_volumes_in_HSE06": "C +0.74 e and 5.7 Å³; C -1.20 e and 11.8 Å³", "elastic_dipole_eV": {"HSE06": [3.7, 4.4, 7.8, 0.6, -0.7, -0.8], "DD-r²SCAN": [3.7, 4.8, 8.2, 0.8, -0.7, -0.7], "r²SCAN": [3.5, 4.3, 7.4, 0.7, -0.6, -0.8]}, "relaxation_volume_Å3": {"HSE06": 3.3, "DD-r²SCAN": 3.3, "r²SCAN": 3.2}, "relaxation_volume_with_the_Fermi_level_at_the_conduction_band_Å3": {"HSE06": -4.9, "DD-r²SCAN": -4.8, "r²SCAN": -4.7}, "slopes_of_the_formation_energy": {"meV_per_%_of_biaxial_strain": {"(0 0 1)": {"HSE06": -44, "DD-r²SCAN": -46, "r²SCAN": -44}}, "meV_per_%_of_strain_under_uniaxial_stress": {"[1 0 0]": {"HSE06": -9, "DD-r²SCAN": -8, "r²SCAN": -9}, "[0 1 0]": {"HSE06": -26, "DD-r²SCAN": -27, "r²SCAN": -26}, "[1 1 0]": {"HSE06": -10, "DD-r²SCAN": -13, "r²SCAN": -11}}}}, {"charge": -3, "net_spin_μB": 0, "structure_in_HSE06": {"point_group_within_0.1_Å": "1", "in_words": "One C has 1 C at 1.24 Å and 2 Al at 1.96 to 2.01 Å, and lies on a site of O, which in the perfect crystal has 4 neighbours at a mean 1.91 Å. One C lies between the sites, with 1 C at 1.24 Å. A site of Al, which in the perfect crystal has 6 neighbours at a mean 1.91 Å, is empty, with 1 C at 1.76 Å and 5 O at 2.07 to 2.18 Å from its middle. The host's other largest moves are Al by 0.37 Å.", "nearest_atoms_Å": ["C 0.05 -0.11 0.75", "C -0.40 0.76 -0.01", "Al 0.39 2.00 -1.31", "Al -2.14 0.68 0.99", "Al 0.31 -0.61 2.74", "O 2.21 -0.76 0.16", "O -0.73 -2.22 0.15", "O 1.11 -1.98 -2.19", "O -1.20 -0.65 -2.21", "O 1.15 0.71 -2.24"]}, "Bader_charges_and_volumes_in_HSE06": "C -1.08 e and 11.4 Å³; C -0.63 e and 9.8 Å³", "elastic_dipole_eV": {"HSE06": [39.4, 30.8, 5.6, -1.6, -0.5, 4.4], "DD-r²SCAN": [41.6, 32.5, 6.2, -1.7, -0.6, 4.8], "r²SCAN": [39.0, 30.5, 4.7, -1.6, -0.4, 4.4]}, "relaxation_volume_Å3": {"HSE06": 15.3, "DD-r²SCAN": 15.1, "r²SCAN": 15.1}, "relaxation_volume_with_the_Fermi_level_at_the_conduction_band_Å3": {"HSE06": -9.3, "DD-r²SCAN": -9.0, "r²SCAN": -8.8}, "slopes_of_the_formation_energy": {"meV_per_%_of_biaxial_strain": {"(0 0 1)": {"HSE06": -676, "DD-r²SCAN": -711, "r²SCAN": -672}}, "meV_per_%_of_strain_under_uniaxial_stress": {"[1 0 0]": {"HSE06": -296, "DD-r²SCAN": -313, "r²SCAN": -295}, "[0 1 0]": {"HSE06": -157, "DD-r²SCAN": -165, "r²SCAN": -158}, "[1 1 0]": {"HSE06": -258, "DD-r²SCAN": -274, "r²SCAN": -259}}}}], "levels": [{"transition": "(0/-1)", "above_the_valence_band_eV": {"HSE06": 3.52, "DD-r²SCAN": 4.72, "r²SCAN": 2.8}, "growth_of_its_distance_from_the_valence_band_meV_per_GPa": {"HSE06": 2, "DD-r²SCAN": 2, "r²SCAN": 2}, "growth_of_its_distance_from_the_conduction_band_meV_per_GPa": {"HSE06": 50, "DD-r²SCAN": 49, "r²SCAN": 48}}, {"transition": "(-1/-3)", "above_the_valence_band_eV": {"HSE06": 5.74, "DD-r²SCAN": 6.89, "r²SCAN": 4.83}, "growth_of_its_distance_from_the_valence_band_meV_per_GPa": {"HSE06": 37, "DD-r²SCAN": 37, "r²SCAN": 37}, "growth_of_its_distance_from_the_conduction_band_meV_per_GPa": {"HSE06": 14, "DD-r²SCAN": 13, "r²SCAN": 13}}], "agreement_of_the_methods": "Each of the defect's volumes and slopes has 3 methods. Of the 19 that aren't close to zero, they agree on every sign, and their range is a median 4% of the largest size. They agree on the order of the charges' volumes.", "series_in_HSE06": {"hydrostatic_pressure": {"volume_change_%": [-1.5, 0.0, 1.5], "pressure_GPa": [3.99, 0.0, -3.74], "band_gap_eV": [8.369, 8.17, 7.973], "charge_0": {"change_in_formation_energy_meV": [70, 0, -78], "mean_distance_from_C_to_its_1_nearest_C_Å": [1.34, 1.344, 1.348]}, "charge_-1": {"change_in_formation_energy_meV": [76, 0, -84], "mean_distance_from_C_to_its_1_nearest_C_Å": [1.314, 1.318, 1.323]}, "charge_-3": {"change_in_formation_energy_meV": [366, 0, -376], "mean_distance_from_C_to_its_1_nearest_C_Å": [1.242, 1.241, 1.241]}, "(0/-1)_above_the_valence_band_eV": [3.527, 3.522, 3.516], "(-1/-3)_above_the_valence_band_eV": [5.89, 5.745, 5.598]}, "biaxial_strain_on_(0 0 1)": {"strain_%": [-2.0, -1.0, 0.0, 1.0, 2.0], "stress_GPa": [-13.01, -6.29, 0.0, 5.88, 11.37], "volume_change_per_unit_strain": 1.52, "band_gap_eV": [8.594, 8.408, 8.17, 7.843, 7.519], "rise_of_the_valence_top_beyond_its_mean_slope_meV": [222, 88, 0, -2, -6], "charge_0": {"change_in_formation_energy_meV": [-156, -69, 0, 51, 84], "mean_distance_from_C_to_its_1_nearest_C_Å": [1.335, 1.339, 1.344, 1.349, 1.354]}, "charge_-1": {"change_in_formation_energy_meV": [-164, -52, 0, -48, -107], "mean_distance_from_C_to_its_1_nearest_C_Å": [1.307, 1.313, 1.318, 1.325, 1.331]}, "charge_-3": {"change_in_formation_energy_meV": [637, 399, 0, -677, -1364], "mean_distance_from_C_to_its_1_nearest_C_Å": [1.242, 1.242, 1.241, 1.241, 1.241]}, "(0/-1)_above_the_valence_band_eV": [3.513, 3.539, 3.522, 3.422, 3.33], "(-1/-3)_above_the_valence_band_eV": [6.145, 5.97, 5.745, 5.43, 5.116]}, "uniaxial_stress_along_[1 0 0]_unless_another_is_named": {"strain_%": [-1.0, 0.0, 1.0], "stress_GPa": [-4.3, 0.0, 4.23], "volume_change_per_unit_strain": 0.53, "band_gap_eV": [8.242, 8.17, 8.053], "rise_of_the_valence_top_beyond_its_mean_slope_meV": [40, 0, 0], "charge_0": {"direction": ["[1 1 0]", null, "[1 0 0]"], "change_in_formation_energy_meV": [-44, 0, -6], "mean_distance_from_C_to_its_1_nearest_C_Å": [1.344, 1.344, 1.347]}, "charge_-1": {"direction": ["[1 0 0]", null, "[0 1 0]"], "change_in_formation_energy_meV": [-33, 0, -30], "mean_distance_from_C_to_its_1_nearest_C_Å": [1.315, 1.318, 1.321]}, "charge_-3": {"direction": ["[0 1 0]", null, "[1 0 0]"], "change_in_formation_energy_meV": [30, 0, -302], "mean_distance_from_C_to_its_1_nearest_C_Å": [1.24, 1.241, 1.241]}, "(0/-1)_above_the_valence_band_eV": [3.532, 3.522, 3.498], "(-1/-3)_above_the_valence_band_eV": [5.777, 5.745, 5.608]}}, "run_times": ["HSE06 relaxation and search for lower states of the perfect supercell, in the DFT code (190 atoms): 35 s on one H200.", "HSE06 relaxation and search for lower states, in the DFT code, 3 runs (190 atoms): 26 to 29 s each on one H100.", "HSE06 relaxations and searches for lower states under strain of the perfect supercell, in the DFT code (190 atoms): 43 s on one H100.", "HSE06 relaxations and searches for lower states under strain of the perfect supercell, in the DFT code, 4 runs (190 atoms): 38 to 74 s each on one H200.", "HSE06 relaxations and searches for lower states under strain, in the DFT code, 3 runs (190 atoms): 157 to 170 s each on one H100.", "DD-r²SCAN relaxation and search for lower states of the perfect supercell, in the DFT code (190 atoms): 36 s on one H200.", "DD-r²SCAN relaxation and search for lower states, in the DFT code, 3 runs (190 atoms): 36 to 41 s each on one H100.", "r²SCAN relaxation and search for lower states of the perfect supercell, in the DFT code (190 atoms): 118 s on 8 vCPUs (AMD EPYC).", "r²SCAN relaxation and search for lower states, in the DFT code, 3 runs (190 atoms): 246 to 349 s each on 8 vCPUs (AMD EPYC 9755, Intel Xeon)."]}